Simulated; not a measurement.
{"material": "P2₁/m Bi₂In₄S₉(001) on F-43m GaSb(110)", "family": "junctions of semiconductors and insulators", "design": {"substrate": "GaSb", "film": "Bi2In4S9", "fit": 1}, "method": "One abrupt interface between two stoichiometric slabs in vacuum, at 0 K, with the film strained to the substrate. Indices are on the axes of each space group's standard setting. Each crystal was relaxed beforehand in r²SCAN+rVV10 in VASP. The learned potential PET-MAD ranked its faces and endings, and with D3 chose the arrangement, and but for magnetic metals and some other magnets set the film's thinning and inner displacements and each slab's far face, which DFT holds as they are. r²SCAN+rVV10 in our DFT code (PAW, 480 eV, dipole correction) relaxed up to 6 Å on each side of the interface, and the same atoms of each slab alone, for up to three pairs of endings. The values are those of the pair with the highest work of separation less the cost of its two cuts, which is the potential's less what the bare slabs gain in DFT. Band edges are those of the unstrained bulk crystals in HSE06, plus any spin–orbit shift, lined up by the atoms' potentials in each slab's middle, and followed to the interface along any field there. The spin–orbit shifts of Bi₂In₄S₉ are HSE06's own, on that build. They're how far the whole zone's edges move, against the mean potential, when the coupling is turned on. The spin–orbit shifts of GaSb are from r²SCAN in VASP.", "check_against_measurements": {"summary": "The valence offsets were compared with published measurements on 103 pairs, whatever face was measured, and the conduction offsets on 40, many of them derived from measured gaps. They were 0.91 and 0.93 eV off (root mean square). Half of the valence offsets were within 0.38 eV, but 19 missed by over 1 eV, and the worst by 3.9 eV. Sorted afterwards, those with a face that is said to be made neutral by a partly filled plane, or with a warning of a field, did no better than predicting no change, and those with a gap of over 6 eV were about 1.2 eV off. The work and the dipole are unchecked. About a fifth of the library was added after this comparison: most of its magnets, ordered alloys and semimetals, every crystal of over 24 atoms, and those with Pr, Nd or a noble gas.", "properties": {"valence offset": {"bar": "missed, with a mean error in a change of 0.92 eV, against a bar of 0.35 and 1.76 for predicting no change", "least_change_taken_as_resolved": "0.95 eV"}, "conduction offset": {"bar": "missed, with a mean error in a change of 0.70 eV, against a bar of 0.35 and 1.42 for predicting no change", "least_change_taken_as_resolved": "0.95 eV"}}}, "known_limit": "Our DFT code often warns that a k-mesh, which is shifted off Γ, lacks the crystal's symmetry. For 107 bulk crystals with that warning, the HSE06 gaps were within 0.1 eV of VASP's. Its effect on the slabs is untested.", "warnings": ["Only those faces of Bi₂In₄S₉ that have small cells were tried, so it may have one of lower energy.", "Nothing tests how far the two crystals would react in time, or whether this interface could be grown. Other faces, endings or oxygen contents can give very different values."], "caution": "Some of these results are doubtful; see the notes after them.", "substrate": {"formula": "GaSb", "space_group": "F-43m", "lattice_lengths_A": [6.11, 6.11, 6.11], "face": "(110)", "cells_in_the_ending": 1, "outer_planes_before_relaxing": "GaSb, GaSb at 2.2 Å", "on_the_relaxed_bare_face": "each element's outermost atom lies at a depth of 0.0 Å for Sb and 0.8 Å for Ga", "hse06_gap_eV": 0.61, "r2scan_rvv10_gap_without_spin_orbit_coupling_eV": 0.49, "spin_orbit_coupling_included": true, "bare_ionisation_energy_eV": 4.57, "bare_electron_affinity_eV": 3.95}, "film": {"formula": "Bi2In4S9", "space_group": "P2_1/m", "lattice_lengths_A": [11.127, 3.925, 16.244], "face": "(001)", "cells_in_the_ending": 1, "outer_planes_before_relaxing": "Bi, InS₂ at 0.3 Å, S at 0.7 Å, S at 2.6 Å", "on_the_relaxed_bare_face": "each element's outermost atom lies at a depth of 0.0 Å for S, 0.5 Å for Bi and 1.0 Å for In", "note": "The lattice lengths are the unstrained crystal's, and the bare levels the strained film's.", "hse06_gap_eV": 2.17, "r2scan_rvv10_gap_without_spin_orbit_coupling_eV": 2.06, "spin_orbit_coupling_included": true, "bare_ionisation_energy_eV": 6.18, "bare_electron_affinity_eV": 4.0}, "fit": "2 cells of Bi₂In₄S₉(001) on 3 of GaSb(110), with [010] along [1-1-2], in 79.2 Å² and 186 atoms; the film is strained by −4.7% and −4.9% in the plane and +4.6% along its normal", "values": {"valence_offset_eV": -1.96, "conduction_offset_eV": -0.4, "work_of_separation_J_per_m2": 0.71, "shortest_distance_across_A": 2.36, "interface_dipole_eV": -0.35, "alignment": "staggered (type II), with the lower conduction edge in Bi₂In₄S₉ and the higher valence edge in GaSb"}, "standard_errors": {}, "definitions": {"valence_offset_eV": "The film's valence edge less the substrate's.", "conduction_offset_eV": "The film's conduction edge less the substrate's.", "work_of_separation_J_per_m2": "The energy to part the interface into two relaxed slabs, with the film still strained.", "shortest_distance_across_A": "The shortest distance between an atom of the substrate and one of the film.", "interface_dipole_eV": "How far joining raises the film's levels against the substrate's, from where a common vacuum level puts them."}, "search": ["the learned potential PET-MAD, with D3's dispersion, relaxed 96 placings of 3 pairs of endings, and has a work of separation of 0.69 J/m² for this one", "GaSb ends, before relaxing and in one cell of its face, in GaSb, GaSb at 2.2 Å", "Bi₂In₄S₉ ends, before relaxing and in one cell of its face, in Bi, InS₂ at 0.3 Å, S at 0.7 Å, S at 2.6 Å"], "other_endings": ["in the same DFT with Bi₂In₄S₉ ending in S, BiS at 0.4 Å, In at 0.8 Å, S at 1.8 Å, which ranks 0.06 J/m² behind: valence offset −1.19 eV, conduction offset +0.37 eV, dipole +0.60 eV and work of separation 0.48 J/m², with a bare ionisation energy of 6.36 eV for Bi₂In₄S₉ and S–Ga nearest across (its joined cell's furthest atom, of Bi, moved 1.15 Å; less sure, for a rearranged bare slab)", "in the same DFT with Bi₂In₄S₉ ending in Bi, S at 0.3 Å, S at 2.6 Å, InS at 3.0 Å (the cut goes through a plane of InS₂, and leaves it partly filled, with S), which ranks 0.48 J/m² behind: valence offset −0.48 eV, conduction offset +1.08 eV, dipole −0.27 eV and work of separation 0.19 J/m², with a bare ionisation energy of 4.78 eV for Bi₂In₄S₉ and S–Ga nearest across (its joined cell's furthest atom, of S, moved 1.48 Å; less sure, for a rearranged joined cell and a rearranged bare slab)"], "bonding": "shortest distance across 2.36 Å (S–Ga, the film's atom first); contacts within 1.17 times their covalent radii and 0.7 Å of both atoms' shortest: S–Ga 2.5 per nm² at 2.36–2.37 Å, S–Sb 1.3 per nm² at 2.51 Å, Bi–Ga 1.3 per nm² at 2.79 Å, Bi–Sb 1.3 per nm² at 3.00 Å", "structure": {"cell_A": [[4.32, 6.11, 0.0], [-8.64, 6.11, 0.0], [0.0, 0.0, 71.68]], "symbols": "Ga Sb Ga Sb Ga Sb Ga Sb Ga Sb Ga Sb Ga Sb Ga Sb Ga Sb Ga Sb Ga Sb Ga Sb Ga Sb Ga Sb Ga Sb Ga Sb Ga Sb Ga Sb Ga Sb Ga Sb Ga Sb Ga Sb Ga Sb Ga Sb Ga Sb Ga Sb Ga Sb Ga Sb Ga Sb Ga Sb Ga Sb Ga Sb Ga Sb In S S S In S In Bi S S S S Bi In S In S S S In Bi S S In S S In S S Bi In S S S In S In Bi S S S S Bi In S In S S S In Bi S S In S S In S S Bi In S S S In S In Bi S S S S Bi In S In S S S In Bi S S In S S In S S Bi In S S S In S In Bi S S S S Bi In S In S S S In Bi S S In S S In S S Bi", "substrate_atoms": 66, "positions_from_the_learned_potential_A": [[-0.01, 6.57, 8.21], [-2.17, 7.85, 7.43], [-2.16, 9.14, 9.77], [-4.32, 4.57, 9.9], [-4.32, 6.12, 12.04], [-2.16, 7.66, 12.01], [-2.16, 9.16, 14.19], [-4.32, 10.69, 14.19], [-4.32, 6.11, 16.35], [-2.16, 7.64, 16.35], [-2.16, 9.16, 18.51], [-4.32, 10.69, 18.51], [-4.32, 6.11, 20.67], [-2.16, 7.64, 20.67], [-2.16, 9.16, 22.83], [-4.32, 10.69, 22.83], [-4.32, 6.14, 24.96], [-2.16, 7.66, 24.98], [-2.15, 9.26, 27.1], [-4.34, 10.74, 27.25], [-4.18, 5.96, 29.36], [-2.15, 7.64, 29.13], [-4.33, 6.57, 8.21], [-6.49, 7.85, 7.43], [-6.48, 9.14, 9.77], [-4.32, 10.68, 9.9], [0.0, 0.01, 12.04], [-6.48, 7.66, 12.01], [-6.48, 9.16, 14.19], [0.0, 4.58, 14.19], [0.0, 0.0, 16.35], [-6.48, 7.64, 16.35], [2.16, 3.05, 18.51], [0.0, 4.58, 18.51], [0.0, 0.0, 20.67], [-6.48, 7.64, 20.67], [-6.48, 9.16, 22.83], [0.0, 4.58, 22.83], [4.31, 6.1, 25.02], [-6.48, 7.65, 25.03], [-6.46, 9.15, 27.24], [-0.0, 4.49, 27.08], [4.11, 6.25, 29.38], [-6.44, 7.47, 29.38], [-0.01, 0.46, 8.21], [-2.17, 1.74, 7.43], [-2.16, 3.03, 9.77], [0.0, 4.57, 9.9], [0.0, 6.12, 12.04], [-2.16, 1.55, 12.01], [-2.16, 3.05, 14.19], [-4.32, 4.58, 14.19], [0.0, 6.11, 16.35], [2.16, 7.64, 16.35], [-2.16, 3.05, 18.51], [-4.32, 4.58, 18.51], [0.0, 6.11, 20.67], [2.16, 7.64, 20.67], [-2.16, 3.05, 22.83], [-4.32, 4.58, 22.83], [-0.0, 6.1, 24.99], [2.15, 7.62, 24.96], [-2.2, 3.0, 27.13], [-4.31, 4.62, 27.09], [0.05, 6.18, 29.05], [-2.28, 1.78, 29.44], [1.31, 4.12, 63.82], [-0.25, 6.07, 64.25], [-4.99, 10.83, 63.84], [-3.52, 6.78, 62.39], [-1.82, 4.91, 62.57], [0.43, 4.12, 61.45], [2.86, 4.77, 60.82], [-2.6, 8.47, 60.45], [-0.51, 7.03, 60.31], [-5.61, 8.45, 60.0], [1.9, 5.34, 58.49], [-3.28, 6.71, 58.05], [-1.13, 5.24, 57.96], [2.06, 2.95, 57.55], [-4.37, 9.8, 56.44], [-2.32, 8.33, 56.09], [-0.23, 6.88, 56.08], [0.93, 3.74, 55.14], [-3.41, 6.82, 54.4], [3.1, 4.5, 54.29], [-1.09, 5.19, 52.52], [-4.58, 9.94, 52.15], [1.46, 5.68, 52.07], [-4.28, 7.44, 52.09], [-1.7, 7.9, 51.61], [-1.12, 5.2, 49.86], [1.47, 5.65, 49.36], [-4.29, 7.42, 49.38], [1.76, 3.15, 49.3], [-1.72, 7.9, 48.94], [-5.89, 8.59, 47.18], [0.6, 6.28, 47.06], [-3.75, 9.36, 46.31], [-2.57, 6.21, 45.37], [-0.48, 4.76, 45.37], [1.57, 3.29, 45.02], [-4.87, 10.15, 43.9], [-1.68, 7.87, 43.49], [0.47, 6.38, 43.4], [-4.71, 7.76, 42.96], [2.85, 4.67, 41.55], [-2.34, 6.05, 41.11], [-0.19, 4.57, 41.02], [-5.63, 8.39, 40.61], [-3.42, 9.14, 39.5], [-1.38, 7.67, 39.14], [0.71, 6.21, 39.14], [1.88, 3.07, 38.19], [-2.47, 6.15, 37.45], [-4.6, 9.94, 37.34], [-0.45, 4.58, 36.13], [-3.63, 9.29, 35.23], [2.05, 4.79, 34.86], [-3.32, 6.74, 35.1], [-0.72, 7.04, 34.74], [-0.21, 4.91, 31.03], [1.91, 4.98, 32.35], [-3.5, 7.01, 32.53], [-6.47, 8.42, 31.7], [-1.06, 7.64, 31.94], [-0.85, 1.06, 63.82], [-2.41, 3.01, 64.25], [-7.15, 7.77, 63.84], [-1.36, 9.84, 62.39], [0.34, 7.97, 62.57], [2.59, 7.17, 61.45], [0.7, 1.71, 60.82], [-4.76, 5.42, 60.45], [-2.67, 3.98, 60.31], [-3.45, 11.5, 60.0], [-0.26, 2.28, 58.49], [-1.12, 9.77, 58.05], [1.03, 8.29, 57.96], [4.22, 6.0, 57.55], [-6.53, 6.75, 56.44], [-4.49, 5.28, 56.09], [-2.39, 3.82, 56.08], [3.09, 6.79, 55.14], [-1.25, 9.87, 54.4], [0.94, 1.44, 54.29], [1.07, 8.25, 52.52], [-6.74, 6.89, 52.15], [-0.7, 2.62, 52.07], [-2.12, 10.5, 52.09], [-3.86, 4.85, 51.61], [1.04, 8.25, 49.86], [-0.69, 2.6, 49.36], [-2.13, 10.48, 49.38], [3.92, 6.21, 49.3], [-3.88, 4.85, 48.94], [-3.73, 11.65, 47.18], [-1.56, 3.23, 47.06], [-5.91, 6.31, 46.31], [-0.41, 9.27, 45.37], [1.68, 7.81, 45.37], [3.73, 6.35, 45.02], [-7.03, 7.09, 43.9], [-3.84, 4.81, 43.49], [-1.69, 3.32, 43.4], [-2.55, 10.81, 42.96], [0.69, 1.62, 41.55], [-0.18, 9.1, 41.11], [1.97, 7.62, 41.02], [-3.47, 11.45, 40.61], [-5.58, 6.08, 39.5], [-3.54, 4.61, 39.14], [-1.45, 3.16, 39.14], [4.04, 6.12, 38.19], [-0.31, 9.2, 37.45], [-6.76, 6.88, 37.34], [1.97, 7.44, 35.41], [-5.76, 6.18, 35.25], [0.24, 1.92, 35.17], [-1.11, 9.77, 35.18], [-2.6, 4.14, 34.71], [2.03, 7.61, 32.76], [0.23, 1.25, 32.76], [-5.63, 4.07, 32.62], [-4.35, 11.27, 31.47], [-3.26, 4.56, 31.58]], "relaxed_positions_A": [[-0.01, 6.57, 8.21], [-2.17, 7.85, 7.43], [-2.16, 9.14, 9.77], [-4.32, 4.57, 9.9], [-4.32, 6.12, 12.04], [-2.16, 7.66, 12.01], [-2.16, 9.16, 14.19], [-4.32, 10.69, 14.19], [-4.32, 6.11, 16.35], [-2.16, 7.64, 16.35], [-2.16, 9.16, 18.51], [-4.32, 10.69, 18.51], [-4.32, 6.11, 20.67], [-2.16, 7.64, 20.67], [-2.16, 9.16, 22.83], [-4.32, 10.69, 22.83], [-4.32, 6.14, 24.95], [-2.17, 7.66, 24.99], [-2.16, 9.28, 27.09], [-4.35, 10.75, 27.23], [-4.22, 5.95, 29.36], [-2.18, 7.63, 29.11], [-4.33, 6.57, 8.21], [-6.49, 7.85, 7.43], [-6.48, 9.14, 9.77], [-4.32, 10.68, 9.9], [0.0, 0.01, 12.04], [-6.48, 7.66, 12.01], [-6.48, 9.16, 14.19], [0.0, 4.58, 14.19], [0.0, 0.0, 16.35], [-6.48, 7.64, 16.35], [2.16, 3.05, 18.51], [0.0, 4.58, 18.51], [0.0, 0.0, 20.67], [-6.48, 7.64, 20.67], [-6.48, 9.16, 22.83], [0.0, 4.58, 22.83], [4.3, 6.11, 25.01], [-6.48, 7.64, 25.03], [-6.46, 9.16, 27.21], [-0.0, 4.5, 27.06], [4.1, 6.26, 29.37], [-6.47, 7.47, 29.35], [-0.01, 0.46, 8.21], [-2.17, 1.74, 7.43], [-2.16, 3.03, 9.77], [0.0, 4.57, 9.9], [0.0, 6.12, 12.04], [-2.16, 1.55, 12.01], [-2.16, 3.05, 14.19], [-4.32, 4.58, 14.19], [0.0, 6.11, 16.35], [2.16, 7.64, 16.35], [-2.16, 3.05, 18.51], [-4.32, 4.58, 18.51], [0.0, 6.11, 20.67], [2.16, 7.64, 20.67], [-2.16, 3.05, 22.83], [-4.32, 4.58, 22.83], [-0.01, 6.11, 24.97], [2.15, 7.63, 24.96], [-2.2, 3.01, 27.13], [-4.3, 4.62, 27.08], [0.04, 6.18, 29.03], [-2.3, 1.79, 29.44], [1.33, 4.11, 63.87], [-0.23, 6.05, 64.3], [-4.98, 10.81, 63.89], [-3.5, 6.77, 62.44], [-1.8, 4.9, 62.62], [0.44, 4.11, 61.5], [2.88, 4.75, 60.87], [-2.58, 8.46, 60.5], [-0.49, 7.02, 60.36], [-5.59, 8.43, 60.05], [1.92, 5.32, 58.54], [-3.26, 6.7, 58.1], [-1.11, 5.22, 58.01], [2.08, 2.94, 57.6], [-4.35, 9.79, 56.49], [-2.31, 8.32, 56.14], [-0.22, 6.87, 56.13], [0.95, 3.72, 55.18], [-3.4, 6.8, 54.44], [3.11, 4.48, 54.34], [-1.08, 5.18, 52.57], [-4.56, 9.93, 52.2], [1.48, 5.66, 52.12], [-4.26, 7.43, 52.14], [-1.69, 7.89, 51.66], [-1.1, 5.18, 49.91], [1.48, 5.64, 49.41], [-4.27, 7.41, 49.43], [1.78, 3.14, 49.35], [-1.71, 7.89, 48.99], [-5.88, 8.58, 47.23], [0.62, 6.27, 47.11], [-3.73, 9.35, 46.36], [-2.55, 6.2, 45.42], [-0.46, 4.74, 45.41], [1.58, 3.28, 45.07], [-4.85, 10.13, 43.95], [-1.66, 7.85, 43.54], [0.49, 6.36, 43.45], [-4.7, 7.74, 43.01], [2.87, 4.66, 41.6], [-2.32, 6.03, 41.16], [-0.17, 4.56, 41.07], [-5.62, 8.38, 40.66], [-3.41, 9.12, 39.54], [-1.36, 7.65, 39.19], [0.73, 6.2, 39.19], [1.9, 3.05, 38.24], [-2.45, 6.13, 37.5], [-4.58, 9.92, 37.39], [-0.42, 4.58, 36.12], [-3.59, 9.27, 35.29], [2.05, 4.73, 34.83], [-3.28, 6.72, 35.1], [-0.69, 7.02, 34.76], [-0.24, 4.93, 31.02], [1.89, 4.97, 32.31], [-3.5, 7.03, 32.54], [-6.48, 8.41, 31.68], [-1.08, 7.66, 31.9], [-0.83, 1.05, 63.87], [-2.39, 3.0, 64.3], [-7.14, 7.76, 63.89], [-1.34, 9.82, 62.44], [0.36, 7.96, 62.62], [2.6, 7.16, 61.5], [0.72, 1.7, 60.87], [-4.74, 5.4, 60.5], [-2.65, 3.96, 60.36], [-3.43, 11.49, 60.05], [-0.24, 2.27, 58.54], [-1.1, 9.75, 58.1], [1.05, 8.28, 58.01], [4.24, 5.99, 57.6], [-6.51, 6.74, 56.49], [-4.47, 5.27, 56.14], [-2.38, 3.81, 56.13], [3.11, 6.78, 55.18], [-1.24, 9.86, 54.44], [0.95, 1.43, 54.34], [1.08, 8.23, 52.57], [-6.72, 6.88, 52.2], [-0.68, 2.61, 52.12], [-2.1, 10.48, 52.14], [-3.85, 4.83, 51.66], [1.06, 8.24, 49.91], [-0.68, 2.58, 49.41], [-2.11, 10.46, 49.43], [3.94, 6.19, 49.35], [-3.87, 4.83, 48.99], [-3.72, 11.63, 47.23], [-1.54, 3.22, 47.11], [-5.89, 6.3, 46.36], [-0.39, 9.25, 45.42], [1.7, 7.8, 45.41], [3.74, 6.33, 45.07], [-7.01, 7.08, 43.95], [-3.82, 4.8, 43.54], [-1.67, 3.31, 43.45], [-2.54, 10.8, 43.01], [0.71, 1.6, 41.6], [-0.16, 9.09, 41.16], [1.99, 7.61, 41.07], [-3.46, 11.43, 40.66], [-5.57, 6.07, 39.54], [-3.52, 4.6, 39.19], [-1.43, 3.14, 39.19], [4.06, 6.11, 38.24], [-0.29, 9.19, 37.5], [-6.74, 6.87, 37.39], [2.03, 7.39, 35.4], [-5.71, 6.15, 35.32], [0.29, 1.87, 35.16], [-1.08, 9.74, 35.2], [-2.57, 4.13, 34.72], [2.06, 7.58, 32.78], [0.24, 1.21, 32.74], [-5.66, 4.09, 32.67], [-4.36, 11.25, 31.44], [-3.28, 4.55, 31.58]], "largest_force_eV_per_A": 0.022}, "notes_on_the_results": {"warnings": ["The joined cell has rearranged, moving an atom of S in Bi₂In₄S₉ by 2.0 Å, and another search could end elsewhere.", "The comparison with measurements had no search of the whole zone, and took every spin–orbit shift from r²SCAN, so it doesn't test how the edges of Bi₂In₄S₉ are found here."]}, "run_times": ["structure search with the learned potential PET-MAD and D3 (186 atoms): 601 s on 16 vCPUs (AMD EPYC).", "r²SCAN+rVV10 potentials and edges of a bulk crystal in our DFT code, 2 runs (2 to 30 atoms): 4 to 28 s each on 16 vCPUs (AMD EPYC).", "HSE06 band edges of a bulk crystal in our DFT code (2 atoms): 8 s on 16 vCPUs (AMD EPYC).", "HSE06 band edges of a bulk crystal in our DFT code (30 atoms): 12 s on 60 vCPUs (AMD EPYC).", "r²SCAN+rVV10 relaxation of a slab in our DFT code, 7 runs (66 to 186 atoms): 99 to 705 s each on 16 vCPUs (Intel Xeon).", "r²SCAN+rVV10 single point of a slab in our DFT code, 7 runs (66 to 186 atoms): 61 to 741 s each on 16 vCPUs (Intel Xeon).", "HSE06 band edges of GaSb, at listed points and over the zone, in our DFT code (2 atoms): 11 s on 16 vCPUs (AMD EPYC).", "HSE06 band edges of Bi₂In₄S₉, at listed points and over the zone, in our DFT code (30 atoms): 33 s on 16 vCPUs (AMD EPYC).", "HSE06 band edges of Bi₂In₄S₉ over the zone, without and with spin–orbit coupling, each started from r²SCAN, in our DFT code (30 atoms): 1,197 s on 16 vCPUs (Intel Xeon)."]}